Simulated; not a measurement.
{"formula": "Ra2HfSnO6", "space_group": "Fm-3m", "property": "effective masses", "method": {"name": "r²SCAN without spin–orbit coupling or phonons, as the bare bands' conductivity masses, averaged over each edge's carriers at 300 K", "program": "The DFT code and BoltzTraP2 26.3.1", "known_error": "In our tests against HSE06 with spin–orbit coupling, r²SCAN's mean masses were 8% off for the electrons of 12 semiconductors and 13% off for the holes of nine, which were mostly too light."}, "notes": ["The distance to the next band is the least at one k-point, among the states within 0.1 eV of the edge.", "Spin–orbit coupling on its heavy atoms can change the masses markedly.", "The remaining notes are on the crystal's structure and ground state.", "Nearly all the compounds of Ra from which the hull is built are copies of like elements' compounds, so a missing competing phase is likelier than usual.", "The gap in r²SCAN is typically 20 to 30% too narrow, by our tests."], "values": {"electron_mass_mₑ": 0.35, "electron_density_of_states_mass_mₑ": 0.35, "effective_density_of_conduction_states_at_300_K_per_cm3": 5.1e+18, "conduction_bottom_at": "Γ", "distance_to_the_next_conduction_band_eV": 1.18, "hole_mass_mₑ": 2.3, "hole_density_of_states_mass_mₑ": 9.8, "effective_density_of_valence_states_at_300_K_per_cm3": 7.7e+20, "valence_top_at": "Γ", "distance_to_the_next_valence_band_eV": 0.0}, "structure": {"cell": {"a": 8.394}, "sites": [["Ra", "8c", 0.25, 0.25, 0.25], ["Hf", "4a", 0, 0, 0], ["Sn", "4b", 0.5, 0.5, 0.5], ["O", "24e", 0.2502, 0, 0]], "relaxed_in": "r²SCAN", "starting_structure": "a guess, made by putting other elements into another crystal's structure, with its cell estimated from like compounds, by learned potentials and a fit to DFT's volumes"}, "ground_state": {"method": "r²SCAN", "program": "dft", "energy_above_hull_meV_per_atom": 0, "magnetic_order": "none"}, "notes_on_the_results": {"notes": ["Three bands meet at the valence top, to within 5 meV."]}, "run_times": {"this_property": ["r²SCAN single point with band energies, 4 runs (10 atoms, 4×4×4 k-mesh): from 4 s (bands at 20 k-points) to 11 s (bands at 28 k-points) on 4 vCPUs, summing to 31 s.", "r²SCAN single point with band energies, 3 runs (10 atoms, 4×4×4 k-mesh): from 9 s (bands at 320 k-points) to 16 s (bands at 245 k-points) on 16 vCPUs, summing to 34 s.", "BoltzTraP2, band interpolation and Boltzmann transport (10 atoms, 7 bands, 377 irreducible k-points): 11 s on 4 vCPUs (AMD EPYC).", "Together these used 12 vCPU-minutes."]}}